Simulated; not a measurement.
{"material": "P4₂/ncm AuI(001) on Imma SiB₃(100)", "family": "junctions of semiconductors and insulators", "design": {"substrate": "SiB3", "film": "AuI", "fit": 1}, "method": "One abrupt interface between two stoichiometric slabs in vacuum, at 0 K, with the film strained to the substrate. Indices are on the axes of each space group's standard setting. Each crystal was relaxed beforehand in r²SCAN+rVV10 in VASP. The learned potential PET-MAD ranked its faces and endings, and with D3 chose the arrangement, and but for magnetic metals and some other magnets set the film's thinning and inner displacements and each slab's far face, which DFT holds as they are. r²SCAN+rVV10 in our DFT code (PAW, 480 eV, dipole correction) relaxed up to 6 Å on each side of the interface, and the same atoms of each slab alone, for up to three pairs of endings. The values are those of the pair with the highest work of separation less the cost of its two cuts, which is the potential's less what the bare slabs gain in DFT. Band edges are those of the unstrained bulk crystals in HSE06, plus any spin–orbit shift from r²SCAN in VASP, lined up by the atoms' potentials in each slab's middle, and followed to the interface along any field there.", "check_against_measurements": {"summary": "The valence offsets were compared with published measurements on 103 pairs, whatever face was measured, and the conduction offsets on 40, many of them derived from measured gaps. They were 0.91 and 0.93 eV off (root mean square). Half of the valence offsets were within 0.38 eV, but 19 missed by over 1 eV, and the worst by 3.9 eV. Sorted afterwards, those with a face that is said to be made neutral by a partly filled plane, or with a warning of a field, did no better than predicting no change, and those with a gap of over 6 eV were about 1.2 eV off. The work and the dipole are unchecked. About a fifth of the library was added after this comparison: most of its magnets, ordered alloys and semimetals, every crystal of over 24 atoms, and those with Pr, Nd or a noble gas.", "properties": {"valence offset": {"bar": "missed, with a mean error in a change of 0.92 eV, against a bar of 0.35 and 1.76 for predicting no change", "least_change_taken_as_resolved": "0.95 eV"}, "conduction offset": {"bar": "missed, with a mean error in a change of 0.70 eV, against a bar of 0.35 and 1.42 for predicting no change", "least_change_taken_as_resolved": "0.95 eV"}}}, "known_limit": "Our DFT code often warns that a k-mesh, which is shifted off Γ, lacks the crystal's symmetry. For 107 bulk crystals with that warning, the HSE06 gaps were within 0.1 eV of VASP's. Its effect on the slabs is untested.", "warnings": ["Only those faces of SiB₃ that have small cells were tried, so it may have one of lower energy.", "Nothing tests how far the two crystals would react in time, or whether this interface could be grown. Other faces, endings or oxygen contents can give very different values."], "caution": "Some of these results are doubtful; see the notes after them.", "substrate": {"formula": "SiB3", "space_group": "Imma", "lattice_lengths_A": [8.352, 12.542, 6.2], "face": "(100)", "cells_in_the_ending": 1, "outer_planes_before_relaxing": "Si₂, B₄ at 0.5 Å, B₄ at 1.0 Å, Si₄B₈ at 1.9 Å", "on_the_relaxed_bare_face": "each element's outermost atom lies at a depth of 0.0 Å for Si and 0.6 Å for B", "hse06_gap_eV": 2.19, "r2scan_rvv10_gap_without_spin_orbit_coupling_eV": 1.53, "spin_orbit_coupling_included": false, "bare_ionisation_energy_eV": 6.43, "bare_electron_affinity_eV": 4.24}, "film": {"formula": "AuI", "space_group": "P4_2/ncm", "lattice_lengths_A": [4.278, 4.278, 13.999], "face": "(001)", "cells_in_the_ending": 1, "outer_planes_before_relaxing": "I, Au₂ at 2.1 Å", "on_the_relaxed_bare_face": "each element's outermost atom lies at a depth of 0.0 Å for I and 2.1 Å for Au", "note": "The lattice lengths are the unstrained crystal's, and the bare levels the strained film's.", "hse06_gap_eV": 2.1, "r2scan_rvv10_gap_without_spin_orbit_coupling_eV": 1.67, "spin_orbit_coupling_included": true, "bare_ionisation_energy_eV": 5.09, "bare_electron_affinity_eV": 2.99}, "fit": "4 cells of AuI(001) on 1 of SiB₃(100), with [110] along [001], in 77.8 Å² and 240 atoms; the film is strained by +3.7% and +2.5% in the plane and −2.9% along its normal", "values": {"valence_offset_eV": 1.59, "conduction_offset_eV": 1.5, "work_of_separation_J_per_m2": 1.94, "shortest_distance_across_A": 2.16, "interface_dipole_eV": 0.25, "alignment": "staggered (type II), with the lower conduction edge in SiB₃ and the higher valence edge in AuI"}, "standard_errors": {"work_of_separation_J_per_m2": 0.05, "valence_offset_eV": 0.06, "conduction_offset_eV": 0.06, "interface_dipole_eV": 0.14, "shortest_distance_across_A": 0.06}, "definitions": {"valence_offset_eV": "The film's valence edge less the substrate's.", "conduction_offset_eV": "The film's conduction edge less the substrate's.", "work_of_separation_J_per_m2": "The energy to part the interface into two relaxed slabs, with the film still strained.", "shortest_distance_across_A": "The shortest distance between an atom of the substrate and one of the film.", "interface_dipole_eV": "How far joining raises the film's levels against the substrate's, from where a common vacuum level puts them.", "standard_errors": "Rough allowances for tied endings, a field in a slab, charge in r²SCAN's bands or a semimetal's gap on the k-mesh. They aren't statistical, and leave out the method's own error."}, "search": ["the learned potential PET-MAD, with D3's dispersion, relaxed 32 placings of 2 pairs of endings, and has a work of separation of 1.47 J/m² for this one", "SiB₃ ends, before relaxing and in one cell of its face, in Si₂, B₄ at 0.5 Å, B₄ at 1.0 Å, Si₄B₈ at 1.9 Å", "AuI ends, before relaxing and in one cell of its face, in I, Au₂ at 2.1 Å"], "other_endings": ["in the same DFT with SiB₃ ending in Si, Si at 0.3 Å, B₄ at 0.8 Å, B₄ at 1.3 Å (the cut goes through a plane of Si₂, and leaves it partly filled, with Si), which ranks 0.22 J/m² behind: valence offset +1.46 eV, conduction offset +1.37 eV, dipole +0.53 eV and work of separation 1.84 J/m², with a bare ionisation energy of 6.03 eV for SiB₃ and Au–B nearest across (its joined cell's furthest atom, of Au, moved 3.44 Å; less sure, for a rearranged joined cell and the start of a reaction or of mixing)", "another pair of endings ties with the first, in this ranking or in the potential's alone, so its values could have come first"], "bonding": "shortest distance across 2.16 Å (Au–B, the film's atom first); contacts within 1.17 times their covalent radii and 0.7 Å of both atoms' shortest: Au–B 1.3 per nm² at 2.16 Å, I–B 3.9 per nm² at 2.22–2.29 Å, Au–Si 5.1 per nm² at 2.35–2.56 Å, I–Si 2.6 per nm² at 2.43–2.80 Å", "structure": {"cell_A": [[6.2, 0.0, 0.0], [0.0, 12.542, 0.0], [0.0, 0.0, 57.6]], "symbols": "Si Si B B B B B B B B Si Si Si Si B B B B B B B B B B B B B B B B Si Si Si Si B B B B B B B B Si Si Si Si B B B B B B B B B B B B B B B B Si Si Si Si B B B B B B B B Si Si Si Si B B B B B B B B B B B B B B B B Si Si Si Si B B B B B B B B Si Si Si Si B B B B B B B B B B B B B B B B Si Si Si Si B B B B B B B B Si Si Si Si B B B B B B B B B B B B B B B B Si Si Si Si B B B B B B B B Si Si Si Si B B B B B B B B B B B B B B B B Si Si I Au Au I I Au Au I I Au Au I I Au Au I I Au Au I I Au Au I I Au Au I I Au Au I I Au Au I I Au Au I I Au Au I I Au Au I", "substrate_atoms": 192, "positions_from_the_learned_potential_A": [[5.35, 9.39, 6.98], [0.88, 3.12, 6.99], [0.81, 6.32, 7.47], [5.39, 0.05, 7.46], [5.42, 6.2, 7.46], [0.79, 12.47, 7.46], [6.11, 7.73, 7.85], [0.09, 1.46, 7.85], [0.12, 4.79, 7.86], [6.09, 11.06, 7.86], [3.09, 4.28, 8.78], [3.13, 8.27, 8.75], [3.07, 1.99, 8.76], [3.11, 10.55, 8.78], [1.49, 5.44, 8.77], [4.73, 7.1, 8.76], [1.47, 0.83, 8.76], [4.71, 11.71, 8.76], [4.81, 5.24, 8.74], [1.42, 7.29, 8.74], [4.79, 1.02, 8.74], [1.39, 11.52, 8.74], [0.05, 4.85, 9.69], [6.15, 11.12, 9.69], [6.16, 7.69, 9.69], [0.03, 1.42, 9.69], [5.25, 6.22, 10.2], [0.95, 12.49, 10.2], [0.96, 6.32, 10.2], [5.24, 0.05, 10.2], [0.4, 3.13, 10.74], [5.81, 9.4, 10.74], [2.7, 3.13, 11.03], [3.5, 9.4, 11.03], [4.06, 0.03, 11.46], [2.14, 6.3, 11.46], [2.13, 12.51, 11.46], [4.07, 6.24, 11.46], [3.08, 1.41, 12.01], [3.12, 7.68, 12.01], [3.12, 11.13, 12.01], [3.08, 4.86, 12.01], [0.02, 10.6, 12.93], [6.18, 1.94, 12.93], [0.02, 8.21, 12.93], [6.18, 4.33, 12.93], [4.52, 11.67, 12.93], [1.68, 0.87, 12.93], [4.52, 7.14, 12.93], [1.68, 5.4, 12.93], [1.71, 11.61, 12.93], [4.49, 0.93, 12.93], [1.71, 7.21, 12.93], [4.49, 5.34, 12.93], [3.12, 11.13, 13.85], [3.08, 4.86, 13.85], [3.08, 1.41, 13.85], [3.12, 7.69, 13.85], [2.14, 12.52, 14.39], [4.06, 6.25, 14.39], [4.06, 0.02, 14.39], [2.14, 6.29, 14.39], [3.49, 9.41, 14.86], [2.71, 3.14, 14.86], [5.81, 9.41, 15.17], [0.39, 3.14, 15.17], [0.96, 6.29, 15.64], [5.24, 0.02, 15.64], [5.24, 6.25, 15.64], [0.96, 12.52, 15.64], [6.18, 7.69, 16.18], [0.02, 1.41, 16.18], [0.02, 4.86, 16.18], [6.18, 11.13, 16.18], [3.12, 4.33, 17.1], [3.08, 8.21, 17.1], [3.12, 1.94, 17.1], [3.08, 10.6, 17.1], [1.42, 5.4, 17.1], [4.78, 7.14, 17.1], [1.42, 0.87, 17.1], [4.78, 11.67, 17.1], [4.81, 5.34, 17.1], [1.39, 7.21, 17.1], [4.81, 0.93, 17.1], [1.39, 11.61, 17.1], [0.02, 4.86, 18.03], [6.18, 11.13, 18.03], [6.18, 7.69, 18.03], [0.02, 1.41, 18.03], [5.24, 6.25, 18.56], [0.96, 12.52, 18.56], [0.96, 6.29, 18.56], [5.24, 0.02, 18.56], [0.39, 3.14, 19.04], [5.81, 9.41, 19.04], [2.71, 3.14, 19.34], [3.49, 9.41, 19.34], [4.06, 0.02, 19.81], [2.14, 6.29, 19.81], [2.14, 12.52, 19.81], [4.06, 6.25, 19.81], [3.08, 1.41, 20.35], [3.12, 7.69, 20.35], [3.12, 11.13, 20.35], [3.08, 4.86, 20.35], [0.02, 10.6, 21.28], [6.18, 1.94, 21.28], [0.02, 8.21, 21.28], [6.18, 4.33, 21.28], [4.52, 11.67, 21.28], [1.68, 0.87, 21.28], [4.52, 7.14, 21.28], [1.68, 5.4, 21.28], [1.71, 11.61, 21.28], [4.49, 0.93, 21.28], [1.71, 7.21, 21.28], [4.49, 5.34, 21.28], [3.12, 11.13, 22.2], [3.08, 4.86, 22.2], [3.08, 1.41, 22.2], [3.12, 7.69, 22.2], [2.14, 12.52, 22.74], [4.06, 6.25, 22.74], [4.06, 0.02, 22.74], [2.14, 6.29, 22.74], [3.49, 9.41, 23.21], [2.71, 3.14, 23.21], [5.81, 9.41, 23.52], [0.39, 3.14, 23.52], [0.96, 6.29, 23.99], [5.24, 0.02, 23.99], [5.24, 6.25, 23.99], [0.96, 12.52, 23.99], [6.18, 7.69, 24.53], [0.02, 1.41, 24.53], [0.02, 4.86, 24.53], [6.18, 11.13, 24.53], [3.12, 4.33, 25.45], [3.08, 8.21, 25.45], [3.12, 1.94, 25.45], [3.08, 10.6, 25.45], [1.42, 5.4, 25.45], [4.78, 7.14, 25.45], [1.42, 0.87, 25.45], [4.78, 11.67, 25.45], [4.81, 5.34, 25.45], [1.39, 7.21, 25.45], [4.81, 0.93, 25.45], [1.39, 11.61, 25.45], [0.02, 4.86, 26.36], [6.18, 11.14, 26.36], [6.18, 7.68, 26.37], [0.02, 1.4, 26.38], [5.25, 6.23, 26.91], [0.96, 12.51, 26.92], [0.97, 6.3, 26.9], [5.22, 0.02, 26.93], [0.38, 3.14, 27.36], [5.85, 9.42, 27.36], [2.68, 3.12, 27.69], [3.56, 9.43, 27.66], [4.05, 0.02, 28.23], [2.15, 6.33, 28.14], [2.12, 12.48, 28.19], [4.08, 6.21, 28.15], [3.02, 1.39, 28.73], [3.21, 7.69, 28.64], [3.14, 11.11, 28.75], [3.02, 4.88, 28.69], [6.2, 10.54, 29.68], [6.17, 1.97, 29.64], [0.04, 8.29, 29.57], [0.0, 4.28, 29.59], [4.54, 11.69, 29.71], [1.6, 0.79, 29.65], [4.62, 7.1, 29.58], [1.61, 5.52, 29.62], [1.69, 11.56, 29.65], [4.44, 0.98, 29.69], [1.76, 7.32, 29.55], [4.47, 5.29, 29.62], [3.12, 11.1, 30.58], [2.97, 4.9, 30.5], [2.95, 1.41, 30.54], [3.27, 7.77, 30.41], [2.15, 12.46, 31.12], [3.96, 6.25, 31.0], [3.91, 0.07, 31.09], [2.24, 6.48, 30.98], [3.42, 9.37, 31.58], [2.47, 3.17, 31.28], [5.53, 10.94, 50.62], [5.54, 12.5, 48.51], [2.44, 12.53, 48.51], [5.54, 1.54, 46.41], [5.55, 10.95, 43.8], [0.89, 1.53, 41.7], [0.89, 10.95, 41.7], [5.55, 1.53, 39.6], [5.15, 11.08, 36.7], [1.26, 11.88, 32.98], [3.1, 11.39, 34.9], [1.61, 3.24, 33.57], [5.53, 4.67, 50.62], [5.54, 6.23, 48.51], [2.44, 6.25, 48.51], [5.54, 7.81, 46.41], [5.55, 4.68, 43.8], [0.89, 7.81, 41.7], [0.89, 4.68, 41.7], [5.55, 7.8, 39.6], [5.68, 4.67, 37.01], [0.13, 7.3, 35.94], [3.85, 7.12, 34.91], [1.41, 7.77, 32.77], [2.43, 1.54, 50.62], [2.44, 3.1, 48.51], [5.54, 3.12, 48.51], [2.44, 4.67, 46.41], [2.45, 1.54, 43.8], [3.99, 4.67, 41.7], [3.99, 1.54, 41.7], [2.45, 4.66, 39.6], [1.96, 1.06, 36.56], [3.69, 3.0, 36.61], [2.07, 5.14, 35.72], [4.85, 5.62, 32.94], [2.43, 7.81, 50.62], [2.44, 9.37, 48.51], [5.54, 9.39, 48.51], [2.44, 10.94, 46.41], [2.45, 7.81, 43.8], [3.99, 10.94, 41.7], [3.99, 7.81, 41.7], [2.45, 10.93, 39.6], [2.56, 8.01, 37.03], [4.65, 9.52, 33.52], [0.76, 9.86, 34.95], [4.91, 0.56, 33.0]], "relaxed_positions_A": [[5.35, 9.39, 6.98], [0.88, 3.12, 6.99], [0.81, 6.32, 7.47], [5.39, 0.05, 7.46], [5.42, 6.2, 7.46], [0.79, 12.47, 7.46], [6.11, 7.73, 7.85], [0.09, 1.46, 7.85], [0.12, 4.79, 7.86], [6.09, 11.06, 7.86], [3.09, 4.28, 8.78], [3.13, 8.27, 8.75], [3.07, 1.99, 8.76], [3.11, 10.55, 8.78], [1.49, 5.44, 8.77], [4.73, 7.1, 8.76], [1.47, 0.83, 8.76], [4.71, 11.71, 8.76], [4.81, 5.24, 8.74], [1.42, 7.29, 8.74], [4.79, 1.02, 8.74], [1.39, 11.52, 8.74], [0.05, 4.85, 9.69], [6.15, 11.12, 9.69], [6.16, 7.69, 9.69], [0.03, 1.42, 9.69], [5.25, 6.22, 10.2], [0.95, 12.49, 10.2], [0.96, 6.32, 10.2], [5.24, 0.05, 10.2], [0.4, 3.13, 10.74], [5.81, 9.4, 10.74], [2.7, 3.13, 11.03], [3.5, 9.4, 11.03], [4.06, 0.03, 11.46], [2.14, 6.3, 11.46], [2.13, 12.51, 11.46], [4.07, 6.24, 11.46], [3.08, 1.41, 12.01], [3.12, 7.68, 12.01], [3.12, 11.13, 12.01], [3.08, 4.86, 12.01], [0.02, 10.6, 12.93], [6.18, 1.94, 12.93], [0.02, 8.21, 12.93], [6.18, 4.33, 12.93], [4.52, 11.67, 12.93], [1.68, 0.87, 12.93], [4.52, 7.14, 12.93], [1.68, 5.4, 12.93], [1.71, 11.61, 12.93], [4.49, 0.93, 12.93], [1.71, 7.21, 12.93], [4.49, 5.34, 12.93], [3.12, 11.13, 13.85], [3.08, 4.86, 13.85], [3.08, 1.41, 13.85], [3.12, 7.69, 13.85], [2.14, 12.52, 14.39], [4.06, 6.25, 14.39], [4.06, 0.02, 14.39], [2.14, 6.29, 14.39], [3.49, 9.41, 14.86], [2.71, 3.14, 14.86], [5.81, 9.41, 15.17], [0.39, 3.14, 15.17], [0.96, 6.29, 15.64], [5.24, 0.02, 15.64], [5.24, 6.25, 15.64], [0.96, 12.52, 15.64], [6.18, 7.69, 16.18], [0.02, 1.41, 16.18], [0.02, 4.86, 16.18], [6.18, 11.13, 16.18], [3.12, 4.33, 17.1], [3.08, 8.21, 17.1], [3.12, 1.94, 17.1], [3.08, 10.6, 17.1], [1.42, 5.4, 17.1], [4.78, 7.14, 17.1], [1.42, 0.87, 17.1], [4.78, 11.67, 17.1], [4.81, 5.34, 17.1], [1.39, 7.21, 17.1], [4.81, 0.93, 17.1], [1.39, 11.61, 17.1], [0.02, 4.86, 18.03], [6.18, 11.13, 18.03], [6.18, 7.69, 18.03], [0.02, 1.41, 18.03], [5.24, 6.25, 18.56], [0.96, 12.52, 18.56], [0.96, 6.29, 18.56], [5.24, 0.02, 18.56], [0.39, 3.14, 19.04], [5.81, 9.41, 19.04], [2.71, 3.14, 19.34], [3.49, 9.41, 19.34], [4.06, 0.02, 19.81], [2.14, 6.29, 19.81], [2.14, 12.52, 19.81], [4.06, 6.25, 19.81], [3.08, 1.41, 20.35], [3.12, 7.69, 20.35], [3.12, 11.13, 20.35], [3.08, 4.86, 20.35], [0.02, 10.6, 21.28], [6.18, 1.94, 21.28], [0.02, 8.21, 21.28], [6.18, 4.33, 21.28], [4.52, 11.67, 21.28], [1.68, 0.87, 21.28], [4.52, 7.14, 21.28], [1.68, 5.4, 21.28], [1.71, 11.61, 21.28], [4.49, 0.93, 21.28], [1.71, 7.21, 21.28], [4.49, 5.34, 21.28], [3.12, 11.13, 22.2], [3.08, 4.86, 22.2], [3.08, 1.41, 22.2], [3.12, 7.69, 22.2], [2.14, 12.52, 22.74], [4.06, 6.25, 22.74], [4.06, 0.02, 22.74], [2.14, 6.29, 22.74], [3.49, 9.41, 23.21], [2.71, 3.14, 23.21], [5.81, 9.41, 23.52], [0.39, 3.14, 23.52], [0.96, 6.29, 23.99], [5.24, 0.02, 23.99], [5.24, 6.25, 23.99], [0.96, 12.52, 23.99], [6.18, 7.69, 24.53], [0.02, 1.41, 24.53], [0.02, 4.86, 24.53], [6.18, 11.13, 24.53], [3.12, 4.33, 25.45], [3.08, 8.21, 25.45], [3.12, 1.94, 25.45], [3.08, 10.6, 25.45], [1.42, 5.4, 25.45], [4.78, 7.14, 25.45], [1.42, 0.87, 25.45], [4.78, 11.67, 25.45], [4.81, 5.34, 25.45], [1.39, 7.21, 25.45], [4.81, 0.93, 25.45], [1.39, 11.61, 25.45], [0.02, 4.85, 26.37], [6.19, 11.13, 26.39], [6.18, 7.69, 26.37], [0.02, 1.42, 26.36], [5.23, 6.25, 26.91], [0.97, 12.53, 26.93], [0.95, 6.31, 26.92], [5.24, 0.03, 26.91], [0.34, 3.13, 27.38], [5.84, 9.4, 27.41], [2.65, 3.12, 27.68], [3.52, 9.41, 27.73], [4.09, 0.06, 28.18], [2.1, 6.33, 28.18], [2.15, 12.53, 28.21], [4.04, 6.23, 28.17], [3.09, 1.43, 28.74], [3.15, 7.68, 28.75], [3.19, 11.16, 28.71], [2.99, 4.86, 28.65], [6.27, 10.61, 29.65], [6.24, 2.0, 29.7], [0.0, 8.2, 29.69], [-0.06, 4.24, 29.62], [4.62, 11.72, 29.62], [1.7, 0.86, 29.72], [4.56, 7.05, 29.66], [1.57, 5.43, 29.62], [1.79, 11.6, 29.68], [4.54, 0.97, 29.64], [1.72, 7.23, 29.67], [4.43, 5.25, 29.58], [3.26, 11.08, 30.52], [2.94, 4.79, 30.44], [3.12, 1.43, 30.57], [3.19, 7.68, 30.59], [2.29, 12.46, 31.16], [3.95, 6.09, 31.02], [4.04, 0.04, 31.06], [2.22, 6.29, 31.06], [3.51, 9.41, 31.62], [2.99, 3.16, 31.56], [4.8, 10.56, 50.75], [4.8, 12.11, 48.64], [1.7, 12.14, 48.64], [4.81, 1.15, 46.55], [4.81, 10.56, 43.93], [0.16, 1.15, 41.84], [0.16, 10.56, 41.83], [4.81, 1.14, 39.73], [4.21, 10.82, 36.38], [1.24, 11.7, 32.89], [3.03, 9.99, 33.84], [1.73, 2.87, 33.62], [4.8, 4.29, 50.75], [4.8, 5.84, 48.64], [1.7, 5.87, 48.64], [4.81, 7.42, 46.55], [4.81, 4.29, 43.93], [0.16, 7.42, 41.84], [0.16, 4.29, 41.83], [4.81, 7.41, 39.73], [5.24, 3.88, 36.58], [-0.39, 7.59, 35.84], [3.72, 7.44, 34.34], [1.36, 6.73, 33.08], [1.7, 1.15, 50.75], [1.7, 2.71, 48.64], [4.8, 2.73, 48.64], [1.71, 4.29, 46.55], [1.71, 1.15, 43.93], [3.26, 4.28, 41.84], [3.26, 1.15, 41.83], [1.71, 4.27, 39.73], [1.17, 0.72, 36.69], [3.21, 2.27, 36.73], [3.58, 5.89, 36.65], [4.8, 4.91, 32.79], [1.7, 7.42, 50.75], [1.7, 8.98, 48.64], [4.8, 9.0, 48.64], [1.71, 10.56, 46.55], [1.71, 7.42, 43.93], [3.26, 10.55, 41.84], [3.26, 7.42, 41.83], [1.71, 10.55, 39.73], [1.75, 7.63, 37.32], [6.06, 9.43, 31.83], [-0.32, 9.96, 34.38], [5.05, 0.5, 32.98]], "largest_force_eV_per_A": 0.029}, "notes_on_the_results": {"warnings": ["Alone, the slab of SiB₃ has states deep in its gap, as a face that isn't fully reconstructed does. Its bare levels, the dipole and the work may therefore be far from a real surface's, and so may the line-up where the crystals hardly bond.", "The joined cell has next to no gap in r²SCAN, so the offsets depend on how the states there are filled.", "The joined cell has rearranged, moving an atom of Au in AuI by 6.1 Å, and another search could end elsewhere.", "The crystals have begun to react or mix, and the values include that. These atoms have lost at least half of their shortest bonds to their own crystal, and are bonded to the other: 1 Au of AuI (from I to B), 2 Au of AuI (from I to Si), 1 I of AuI (from Au to Si) and 2 I of AuI (from Au to B)."]}, "run_times": ["structure search with the learned potential PET-MAD and D3 (240 atoms): 1,073 s on 16 vCPUs (AMD EPYC).", "r²SCAN+rVV10 potentials and edges of a bulk crystal in our DFT code, 2 runs (8 to 32 atoms): 5 to 14 s each on 16 vCPUs (AMD EPYC).", "HSE06 band edges of a bulk crystal in our DFT code, 2 runs (8 to 32 atoms): 16 to 18 s each on 16 vCPUs (AMD EPYC, Intel Xeon).", "r²SCAN+rVV10 relaxation of a slab in our DFT code, 7 runs (48 to 240 atoms): 148 to 3,643 s each on 16 vCPUs (AMD EPYC, Intel Xeon).", "r²SCAN+rVV10 single point of a slab in our DFT code, 5 runs (48 to 240 atoms): 70 to 352 s each on 16 vCPUs (AMD EPYC, Intel Xeon)."]}